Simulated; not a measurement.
{"material": "amorphous Sr₄₇Si₂₆Al₂₀Y₇ oxide", "family": "silicate, aluminate and oxynitride glasses", "design": {"Al": 20, "Mg": 0, "Sr": 47, "La": 0, "Y": 7, "Sc": 0, "Ta": 0, "Ti": 0, "nitrogen": 0}, "nominal_atomic_percent": {"Sr": 19.62, "Si": 10.86, "Al": 8.35, "Y": 2.92, "O": 58.25}, "method": "One small cell of this glass, which a learned potential quenched from the melt. r²SCAN in the DFT code relaxed the atoms without spin, in a cell whose volume the potential had set, and HSE06 was run on the result. A gap lies between a cell's highest filled and lowest empty levels at Γ, so tail and defect states count. The formation energy is from the elements' crystals and O₂ and N₂ molecules, with no correction. The quench is many orders of magnitude faster than any real melt's, and the glass has no hydrogen or pores, so a deposited film may be denser or lighter. This composition may crystallise or unmix when it is really melted.", "check_against_measurements": "None of these values has been checked against measurements.", "atoms_in_the_cell": {"Al": 6, "O": 46, "Si": 9, "Sr": 16, "Y": 2}, "shows_crystalline_order": false, "formation_energy_ev_per_atom": -3.2, "r2scan_gap_ev": 4.077, "hse06_gap_ev": 5.082, "relaxation": {"converged": true, "steps": 7, "energy_change_ev": -0.081, "largest_force_left_ev_per_angstrom": 0.022}, "structure_from_the_learned_potential": {"cubic_cell_side_angstrom": 10.655, "positions_angstrom": {"Al": [[7.238, 1.552, 7.893], [8.324, 8.659, 1.473], [2.199, 6.76, 3.741], [2.92, 9.196, 9.955], [2.088, 0.865, 8.29], [9.287, 0.498, 2.676]], "O": [[6.062, 5.09, 2.898], [2.443, 1.58, 2.132], [8.462, 5.674, 7.156], [8.513, 4.558, 1.963], [9.16, 7.067, 9.279], [6.429, 2.362, 6.548], [10.613, 3.168, 2.834], [4.483, 4.739, 6.878], [7.184, 2.524, 9.357], [2.184, 6.254, 6.958], [8.955, 1.011, 7.842], [3.38, 5.728, 4.597], [7.444, 8.084, 7.57], [6.714, 5.235, 0.207], [7.984, 9.923, 2.685], [4.807, 10.621, 2.5], [7.567, 7.093, 1.911], [0.477, 6.63, 3.964], [3.135, 10.491, 0.454], [3.079, 2.343, 8.626], [4.14, 2.256, 4.547], [2.501, 6.116, 2.094], [10.544, 10.652, 3.784], [2.691, 8.404, 4.001], [9.901, 0.724, 1.046], [3.548, 0.198, 7.219], [5.221, 9.036, 6.53], [8.247, 1.982, 2.914], [10.264, 3.386, 7.632], [8.739, 4.056, 4.555], [3.384, 5.331, 10.407], [0.538, 1.487, 9.263], [4.376, 8.975, 8.987], [1.744, 9.806, 8.816], [10.048, 8.421, 1.464], [2.199, 7.785, 0.076], [6.796, 7.458, 5.052], [6.064, 0.245, 8.313], [0.245, 4.186, 10.609], [10.028, 7.851, 6.797], [7.665, 9.311, 0.013], [2.187, 3.822, 6.015], [0.893, 1.081, 6.877], [4.598, 7.409, 1.003], [4.757, 2.085, 0.965], [7.51, 9.929, 5.564]], "Si": [[8.849, 7.156, 7.695], [6.781, 8.64, 6.15], [3.835, 0.863, 1.552], [4.831, 10.002, 7.801], [7.124, 5.495, 1.761], [3.093, 5.195, 6.124], [9.021, 3.443, 3.113], [10.382, 1.803, 7.826], [3.233, 6.633, 0.689]], "Sr": [[6.346, 0.995, 4.3], [9.931, 9.58, 9.646], [6.718, 4.987, 5.521], [1.465, 1.816, 4.501], [1.429, 9.52, 2.213], [6.973, 0.88, 0.515], [1.744, 4.434, 8.75], [3.979, 3.905, 2.787], [6.327, 7.543, 9.891], [8.729, 4.431, 9.405], [1.843, 8.623, 6.502], [10.611, 6.058, 1.501], [5.159, 8.176, 3.22], [5.059, 3.652, 9.79], [10.49, 5.108, 5.828], [9.312, 8.517, 4.44]], "Y": [[0.674, 2.291, 0.788], [4.211, 2.475, 6.618]]}}, "structure_relaxed_by_dft": {"cubic_cell_side_angstrom": 10.655, "positions_angstrom": {"Al": [[7.235, 1.553, 7.864], [8.347, 8.646, 1.468], [2.174, 6.764, 3.769], [2.945, 9.202, 9.942], [2.093, 0.887, 8.301], [9.276, 0.494, 2.65]], "O": [[6.084, 5.092, 2.909], [2.434, 1.56, 2.145], [8.422, 5.671, 7.176], [8.513, 4.525, 1.938], [9.15, 7.067, 9.291], [6.413, 2.342, 6.514], [10.604, 3.14, 2.808], [4.468, 4.73, 6.848], [7.173, 2.528, 9.33], [2.176, 6.25, 6.917], [8.96, 1.015, 7.828], [3.366, 5.7, 4.573], [7.444, 8.097, 7.585], [6.696, 5.226, 0.204], [7.995, 9.901, 2.687], [4.758, 10.605, 2.563], [7.623, 7.061, 1.889], [0.457, 6.619, 3.982], [3.165, 10.478, 0.465], [3.065, 2.366, 8.649], [4.154, 2.292, 4.512], [2.466, 6.176, 2.097], [10.566, 0.017, 3.721], [2.684, 8.4, 4.047], [9.796, 0.754, 0.989], [3.56, 0.223, 7.216], [5.228, 9.053, 6.493], [8.239, 1.977, 2.92], [10.266, 3.393, 7.66], [8.75, 4.059, 4.54], [3.411, 5.297, 10.481], [0.532, 1.474, 9.269], [4.385, 8.976, 8.956], [1.75, 9.824, 8.827], [10.074, 8.438, 1.456], [2.242, 7.768, 0.03], [6.818, 7.461, 5.063], [6.069, 0.245, 8.291], [0.242, 4.179, 10.622], [10.021, 7.806, 6.801], [7.669, 9.304, 0.017], [2.177, 3.807, 6.014], [0.907, 1.105, 6.878], [4.617, 7.42, 1.038], [4.767, 2.068, 0.997], [7.545, 9.931, 5.587]], "Si": [[8.834, 7.148, 7.71], [6.797, 8.647, 6.157], [3.839, 0.854, 1.579], [4.838, 10.01, 7.773], [7.127, 5.483, 1.749], [3.078, 5.177, 6.1], [9.022, 3.431, 3.105], [10.384, 1.804, 7.837], [3.251, 6.64, 0.708]], "Sr": [[6.352, 1.002, 4.315], [9.907, 9.611, 9.637], [6.704, 4.984, 5.496], [1.453, 1.849, 4.495], [1.459, 9.501, 2.231], [7.001, 0.884, 0.505], [1.742, 4.465, 8.776], [3.98, 3.931, 2.751], [6.333, 7.545, 9.885], [8.729, 4.425, 9.419], [1.851, 8.605, 6.554], [10.587, 6.049, 1.523], [5.157, 8.202, 3.253], [5.042, 3.617, 9.798], [10.47, 5.128, 5.852], [9.335, 8.55, 4.462]], "Y": [[0.661, 2.272, 0.772], [4.203, 2.481, 6.594]]}}, "run_times": ["a learned potential's quench at 7 K/ps in LAMMPS, 4 melts to a run, 4 runs (400 to 402 atoms): 2,255 to 2,712 s each on 4 vCPUs (Intel Xeon).", "a learned potential's quench of 6 small cells in LAMMPS (79 atoms): 144 s on 4 vCPUs (Intel Xeon).", "r²SCAN relaxation, 6 runs (79 to 84 atoms): 38 to 77 s each on 16 vCPUs (AMD EPYC, Intel Xeon).", "r²SCAN single point, 6 runs (79 to 84 atoms): 9 to 16 s each on 16 vCPUs (AMD EPYC, Intel Xeon).", "HSE06 single point, 6 runs (79 to 84 atoms): 16 to 37 s each on 16 vCPUs (AMD EPYC, Intel Xeon)."]}